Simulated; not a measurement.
{"series": "Adsorption of the carboxylic acids, RCOOH, on Si(100)-(2×1), with one OH and one H on each dimer, and every OH on the same side of the row", "what_changes": "the group R", "about": "These values are gathered from the members' own records, and the series may have further members that aren't given here. A pair of members is compared in the methods that have both. The methods disagree on it if two put it in opposite orders, each by more than any stated margin, and it's otherwise too close to tell if one is within that margin. Signs are counted likewise. A percentage is null where the mean size is within the margin. Agreement between methods doesn't show that they're right.", "quantities": [{"quantity": "adsorption energy, in eV", "methods_and_checks": ["Plane-wave PAW DFT, with one adsorbate in a periodic slab's cell. A learned potential proposed the poses, r²SCAN+rVV10 relaxed the best, and the other functionals took its lowest structure, which they relaxed again on metals and left as it was elsewhere, so another form may be lower in them. Each value is for the lowest structure found in which the adsorbate stays whole, counted from the clean slab and the free adsorbate, and is negative for binding. A member that reacted in every start, or in effect in its lowest structure, is missing. Reactions weren't searched for and no barrier was calculated, so a member with no remark on a lower product may be only metastable too. Members can also differ in their cell, as each one's coverage shows, and unlike surfaces in their slab's thickness and in how fully they're ended."], "members": [{"member": "HCOOH", "note": "0.8 per nm²; hydrogen-bonded; counted from a metastable form of the clean slab; the search also met a lower product of a reaction, at -1.04 eV in r²SCAN+rVV10; its class is unchecked against measurements", "r²SCAN+rVV10": -0.73, "rev-vdW-DF2": -0.68, "RPBE-D3": -0.55, "HSE06-D3": -0.71, "ωB97M-V": -0.7}, {"member": "AcOH", "note": "0.8 per nm²; hydrogen-bonded; counted from a metastable form of the clean slab; the search also met a lower product of a reaction, at -1.00 eV in r²SCAN+rVV10; its class is unchecked against measurements", "r²SCAN+rVV10": -0.78, "rev-vdW-DF2": -0.74, "RPBE-D3": -0.61, "HSE06-D3": -0.78, "ωB97M-V": -0.77}, {"member": "EtCOOH", "note": "0.8 per nm²; hydrogen-bonded; counted from a metastable form of the clean slab; the search also met a lower product of a reaction, at -0.95 eV in r²SCAN+rVV10; its class is unchecked against measurements", "r²SCAN+rVV10": -0.79, "rev-vdW-DF2": -0.76, "RPBE-D3": -0.63, "HSE06-D3": -0.79, "ωB97M-V": -0.78}, {"member": "CF3COOH", "note": "0.8 per nm²; hydrogen-bonded; counted from a metastable form of the clean slab; the search also met a lower product of a reaction, at -1.48 eV in r²SCAN+rVV10; its class is unchecked against measurements", "r²SCAN+rVV10": -0.83, "rev-vdW-DF2": -0.78, "RPBE-D3": -0.63, "HSE06-D3": -0.79, "ωB97M-V": -0.8}], "agreement": {"margin": 0.05, "all methods": {"on_each_member's_sign": {"agree": 4, "disagree": 0}, "on_each_pair's_order": {"agree": 2, "disagree": 0, "too_close_to_tell": 4}}, "rev-vdW-DF2 against r²SCAN+rVV10": {"on_each_member's_sign": {"agree": 4, "disagree": 0}, "on_each_pair's_order": {"agree": 2, "disagree": 0, "too_close_to_tell": 4}, "mean_difference": 0.0425, "mean_absolute_difference_as_percent_of_the_mean_size": 5.4, "mean_absolute_difference_in_changes_between_members_as_percent_of_their_mean_size": 22.6}, "RPBE-D3 against r²SCAN+rVV10": {"on_each_member's_sign": {"agree": 4, "disagree": 0}, "on_each_pair's_order": {"agree": 2, "disagree": 0, "too_close_to_tell": 4}, "mean_difference": 0.177, "mean_absolute_difference_as_percent_of_the_mean_size": 22.7, "mean_absolute_difference_in_changes_between_members_as_percent_of_their_mean_size": 41.9}, "HSE06-D3 against r²SCAN+rVV10": {"on_each_member's_sign": {"agree": 4, "disagree": 0}, "on_each_pair's_order": {"agree": 2, "disagree": 0, "too_close_to_tell": 4}, "mean_difference": 0.015, "mean_absolute_difference_as_percent_of_the_mean_size": 1.9, "mean_absolute_difference_in_changes_between_members_as_percent_of_their_mean_size": 45.2}, "ωB97M-V against r²SCAN+rVV10": {"on_each_member's_sign": {"agree": 4, "disagree": 0}, "on_each_pair's_order": {"agree": 2, "disagree": 0, "too_close_to_tell": 4}, "mean_difference": 0.02, "mean_absolute_difference_as_percent_of_the_mean_size": 2.6, "mean_absolute_difference_in_changes_between_members_as_percent_of_their_mean_size": 25.8}}}]}